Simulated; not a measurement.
{"formula": "Y6CoCl10", "space_group": "P-1", "property": "effective masses", "method": {"name": "r²SCAN+rVV10 without spin–orbit coupling or phonons, as the bare bands' conductivity masses, averaged over each edge's carriers at 300 K", "program": "The DFT code and BoltzTraP2 26.3.1"}, "notes": ["A carrier's mass is the harmonic mean over directions.", "The distance to the next band is the least at one k-point, among the states within 0.1 eV of the edge.", "The moments are held in their order, which a real crystal may have lost at 300 K. Another order, even of nearly the same energy, can halve or double a heavy mass.", "The remaining notes are on the crystal's structure and ground state.", "Without a U, the gap in r²SCAN+rVV10 of a compound with moments on an open d shell can be several times too narrow.", "r²SCAN+rVV10 can choose the wrong magnetic order, or give one to a crystal that really has none."], "caution": "Some of these results are doubtful; see the notes after them.", "values": {"electron_mass_mₑ": 21, "electron_masses_by_direction_mₑ": {"at 14° from [01−1]": 11, "at 4° from a": 32, "at 19° from [111]": 46}, "electron_density_of_states_mass_mₑ": 11, "effective_density_of_conduction_states_at_300_K_per_cm3": 8.6e+20, "distance_to_the_next_conduction_band_of_its_spin_eV": 0.49, "hole_mass_mₑ": 1.9, "hole_masses_by_direction_mₑ": {"at 10° from [01−1]": 1.2, "at 7° from [1−1−1]": 2.1, "at 24° from [111]": 4.2}, "hole_density_of_states_mass_mₑ": 1.9, "effective_density_of_valence_states_at_300_K_per_cm3": 6.4e+19, "distance_to_the_next_valence_band_of_its_spin_eV": 0.12}, "structure": {"cell": {"a": 6.975, "b": 8.557, "c": 8.702, "alpha": 109.69, "beta": 97.19, "gamma": 106.88}, "sites": [["Y", "2i", 0.0251, 0.6991, 0.9034], ["Y", "2i", 0.1332, 0.0503, 0.7481], ["Y", "2i", 0.3766, 0.1495, 0.1934], ["Co", "1a", 0, 0, 0], ["Cl", "2i", 0.0912, 0.3735, 0.8285], ["Cl", "2i", 0.1986, 0.7336, 0.6417], ["Cl", "2i", 0.2575, 0.0854, 0.4615], ["Cl", "2i", 0.3663, 0.4727, 0.2814], ["Cl", "2i", 0.4463, 0.8212, 0.0809]], "relaxed_in": "r²SCAN+rVV10", "starting_structure": "a guess, made by putting other elements into another crystal's structure, and relaxing or resizing it with learned potentials"}, "ground_state": {"method": "r²SCAN+rVV10", "program": "dft", "energy_above_hull_meV_per_atom": 0, "magnetic_order": "antiferromagnetic"}, "notes_on_the_results": {"notes": ["The gap of these bands, 0.34 eV, is well under HSE06's, 0.81, but HSE06 can overstate the gaps of such compounds, so either may be the nearer.", "The real crystal may be a metal, without these band edges.", "The magnetic cell is twice as large as the crystal's primitive cell. That folds the bands, so the next band can be the same one, brought from another wavevector."], "on_the_method": {"known_error": "We have no test on magnets or on bands as narrow as its electrons', whose masses depend strongly on the functional, and whose real carriers often hop as small polarons."}}, "run_times": {"this_property": ["r²SCAN+rVV10 single point with band energies, 6 runs (34 atoms, 60 k-points, spin-polarised): from 68 s (bands at 1 k-point) to 7.5 min (bands at 255 k-points) on 16 vCPUs (Intel Xeon), summing to 25 min.", "BoltzTraP2, band interpolation and Boltzmann transport (34 atoms, 10 bands, 511 irreducible k-points): 7 s on 4 vCPUs (Intel Xeon).", "Together these used 6.6 vCPU-hours."]}}